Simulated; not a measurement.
{"film": "amorphous InGaZnO₄ (cooled at 3 K/ps)", "defect": "an oxygen vacancy", "series": "Oxygen vacancies in amorphous InGaZnO₄ (cooled at 3 K/ps), from site to site", "method": "Plane-wave PAW DFT in our DFT code, at the one k-point (¼, ¼, ¼) and at the film's own fixed lattice. r²SCAN found the structures, with the middle of a smooth cutoff at 330 eV in the searches and then at 540 eV. HSE06, DD-PBE0 and HISS are single points at those structures, at 510 eV. DD-PBE0 has 1/ε∞ = 0.275 of exact exchange, by the film's calculated ε∞, and HISS is a double range-separated hybrid. An even number of electrons was relaxed without spin, and then tested for a lower magnetic state in r²SCAN, but in the hybrids only at saddles with a narrow gap. \"HSE06, relaxed\" is no single point, but has each structure converged again in HSE06. At each charge DFT relaxed starting structures about the site, and for a full shell that stayed there a learned potential proposed more. The lowest form at the site was taken, which needn't be the lowest in the cell. Where hops were searched, it then settled, step by step, into any lower minimum that it reaches with its electrons kept, either over less than 0.2 eV or, if that minimum is no hop away, by a way no higher than its lowest hop. Values are for the settled form unless they say otherwise. A vacancy lies at that O site of the perfect film which is left over when all O are matched to those by the least movement, so it can move while trapped electrons stay on some of the same metals. An ionised one often settles at another site, and its main level then includes that move. Annealing, which wasn't done, would let an ionised one find lower sites and the glass close up further about it, and so raise its levels. A hop moves an O or H by over 1.5 Å to another site, or changes what an H is bonded to. It keeps any trapped electrons at every minimum and saddle on its way, and in r²SCAN has a barrier back of at least 0.15 eV. Its barrier is r²SCAN's highest saddle over the start, with no zero-point energy or correction for images. Where it has several, those within 0.1 eV of that one were tested too, and some lower ones, as where its prefactor is large. Its rate adds the waiting time over any of them that lengthens the wait by a quarter or more in some method. An untested one may still be the slowest. A rate is along that one way, and counts no time in any minimum but the start. A hop's end may fall further. A single hop may be undone, so these aren't the activation energies of diffusion. Climbing-image nudged elastic bands (NEBs) ran towards the likeliest neighbouring minima. A saddle was sought at each hump, and any that converged was relaxed down both sides, until saddles, or NEBs with no hump, joined the two ends, or a few rounds had run. The lowest hops found are given, with each sort of end in turn. Rates are from harmonic transition-state theory with quantum modes and no thermal expansion, times Skodje and Truhlar's tunnelling factor for a parabolic barrier. A prefactor is one saddle's rate divided by exp(−barrier/kT), so it includes the zero-point energy, which the barrier leaves out. Every method's rate has r²SCAN's prefactor, in which any other mode within 15 cm⁻¹ of zero counts as 15. The modes are the whole cell's, at the lower cutoff. Structures and charges are r²SCAN's. In, Ga and Zn count as bonded to O within 2.65, 2.35 and 2.5 Å, and to H within 2.45, 2.2 and 2.25. A bond to O is broken or made if it passes that by 0.15 Å on both sides. Coordinates are in Å from the O, the vacant site, the H or the middle of two H.", "film's_making": "The film is modelled by 8 cubic, periodic and stoichiometric cells of 168 atoms, with no surface and no hydrogen of their own. A learned potential cooled each from a melt, at 3 K/ps from 1,900 to 700 K, at no pressure. r²SCAN relaxed the cells to zero pressure, though a cube keeps a shear stress of about 1 GPa, and aged them: it put a vacancy (neutral, and +2) or a proton at each O, or a hydride beside each metal atom, relaxed, undid that and relaxed again, and kept any form that was over 0.04 eV lower with no O–O or metal–metal bond. A wider search can still find lower ones. A sputtered or ALD film isn't made so, and its structure may differ.", "known_errors": "At 34 sites r²SCAN's search was repeated with twice the effort and another seed. Of their 50 lowest barriers, 37 stayed within 0.05 eV. The rest moved by a median of 24%, and three several-fold, mostly as the defect began in another form. At the full cutoff and with opposite finite differences, 12 hops' r²SCAN prefactors moved by 0.08 of a decade (root mean square; 20%), but the harmonic approximation itself wasn't tested. Converged again in cells eight times as large, in r²SCAN at the lower cutoff, 61 barriers moved by 0.10 eV (root mean square; 12% of their mean), and most where the defect rearranges the film widely. Nine more had saddles whose filled level lay over r²SCAN's conduction edge or within 0.3 eV of it, and at least four of those ionised. Even with their electrons kept at the defect, the nine fell by 25% on average (17% in HSE06 at those structures), and two by over 75%. At the same structures, 31 r²SCAN barriers differed in VASP by 0.05 eV (root mean square; 6%). Against the RPA at the same structures, 36 barriers of defects with H were on average 12% lower in r²SCAN, and 7 to 8% in HSE06 and DD-PBE0, while HISS's scattered by 12%. For 24 of bare vacancies, the root mean square difference was 5% in HSE06 and DD-PBE0, 10% in r²SCAN and 14% in HISS. ", "lab_check": "We found no measured barrier or rate that is known to be this defect's, so these values are unchecked. Models of films' anneals and transistors' drift that were built on like calculations have missed their tests against measurements.", "cell": {"atoms": "In24 Ga24 Zn24 O96", "side_Å": 12.85, "film's_density_g/cm³": 5.88}, "site": "cell 3, site 85 (Ga2Zn2), an O that was chosen at random, apart from its cell's others", "charges": [{"charge": "+2", "start": {"vacant_O_site_in_the_perfect_film,_which_isn't_the_chosen_one": {"its_metals_(and_how_many_O_each_has)": "Ga at 1.90 Å (5 O), Zn at 1.98 Å (5 O), Zn at 2.07 Å (5 O), Ga at 2.18 Å (5 O)", "Bader_charge_e": -1.33, "electron's_potential_energy_over_the_mean_at_O_eV": 0.76}}, "search": "32 relaxations at neighbouring places, 96 NEBs and 89 saddles", "hops": [{"hop": "the vacancy moves", "saddles_on_the_way": 2, "film's_change": {"furthest_move": "O by 1.93 Å", "move_over_0.5_Å": "7 O, 2 Zn and 1 In", "bonds_broken": "2 In–O, 2 Ga–O and 4 Zn–O", "bonds_made": "2 In–O and 4 Zn–O"}, "saddle": {"its_unstable_mode_moves_most": "O", "moving_O's_metals": "Ga at 1.76 Å (4 O), Ga at 1.76 Å (4 O)", "atoms_within_3.5_Å_of_the_moving_O_xyz": "O 0.00 0.00 0.00; Ga 0.55 -1.41 -0.90; Ga 0.31 1.52 0.82; O -0.77 -2.70 -0.70; O -1.05 1.73 2.08; O 2.07 1.44 1.47; O 0.60 -1.21 -2.66; O -3.02 0.04 0.16; O 2.13 -2.33 -0.56; O 0.18 3.30 0.30; Zn 2.36 -2.13 1.33; In -0.35 0.46 -3.42", "imaginary_wavenumber_cm⁻¹": 100}, "end": {"metals_about_the_emptied_site": "InGa2"}, "end_over_the_start_eV": {"r²SCAN": 0.45, "HSE06": 0.38, "DD-PBE0": 0.34, "HISS": 0.18, "HSE06, relaxed": 0.39}, "barrier_eV": {"r²SCAN": 0.63, "HSE06": 0.56, "DD-PBE0": 0.52, "HISS": 0.33, "HSE06, relaxed": 0.58}, "barrier's_range_across_methods": {"eV": 0.3, "percent_of_their_mean": 58}, "zero-point_change_eV": 0.03, "other_saddles_that_slow_it": [{"over_r²SCAN's_highest_eV": {"r²SCAN": -0.24, "HSE06": -0.19, "DD-PBE0": -0.17, "HISS": -0.09}, "imaginary_wavenumber_cm⁻¹": 70, "zero-point_change_eV": 0.02, "prefactor_THz": {"100 °C": 4.4, "250 °C": 5.5, "400 °C": 6.1}}], "rates": {"100 °C": {"prefactor_THz": 18.0, "log10_of_the_rate_per_second": {"r²SCAN": 4.7, "HSE06": 5.7, "DD-PBE0": 6.2, "HISS": 8.7, "HSE06, relaxed": 5.5}, "range_in_decades": 4.0}, "250 °C": {"prefactor_THz": 24.0, "log10_of_the_rate_per_second": {"r²SCAN": 7.3, "HSE06": 8.0, "DD-PBE0": 8.3, "HISS": 10.0, "HSE06, relaxed": 7.8}, "range_in_decades": 2.7}, "400 °C": {"prefactor_THz": 27.0, "log10_of_the_rate_per_second": {"r²SCAN": 8.7, "HSE06": 9.2, "DD-PBE0": 9.5, "HISS": 10.7, "HSE06, relaxed": 9.1}, "range_in_decades": 2.0}}, "notes": ["Its rates count the other saddle given too, while the barrier and the prefactor beside them are those of r²SCAN's highest alone. A height over it is from single points at both saddles, as the search left them, with spin tested only at a narrow gap. Relaxed HSE06 takes HSE06's."]}, {"hop": "the vacancy moves", "saddles_on_the_way": 1, "film's_change": {"furthest_move": "O by 2.13 Å", "move_over_0.5_Å": "4 O and 2 Zn", "bonds_broken": "2 In–O, 1 Ga–O and 3 Zn–O", "bonds_made": "1 In–O and 3 Zn–O"}, "saddle": {"its_unstable_mode_moves_most": "O", "moving_O's_metals": "Ga at 1.80 Å (4 O), Zn at 1.94 Å (4 O), In at 2.37 Å (6 O)", "atoms_within_3.5_Å_of_the_moving_O_xyz": "O 0.00 0.00 0.00; Ga 0.33 1.51 0.93; Zn -1.48 0.02 -1.25; In 1.48 -1.73 0.64; O 0.15 -2.54 -0.76; Zn -1.40 -2.22 0.40; O 2.17 1.27 0.97; O -0.39 -1.85 2.02; O -0.46 -0.26 -2.89; O 0.00 1.21 2.74; O -1.96 1.92 -1.31; Zn 1.30 1.06 -2.75; Ga -0.87 -0.41 3.08; O -2.90 -1.40 -0.79; O -0.09 3.27 0.60", "imaginary_wavenumber_cm⁻¹": 43}, "end": {"metals_about_the_emptied_site": "InGaZn2"}, "end_over_the_start_eV": {"r²SCAN": 0.2, "HSE06": 0.3, "DD-PBE0": 0.32, "HISS": 0.39, "HSE06, relaxed": 0.32}, "barrier_eV": {"r²SCAN": 0.71, "HSE06": 0.75, "DD-PBE0": 0.74, "HISS": 0.67, "HSE06, relaxed": 0.77}, "barrier's_range_across_methods": {"eV": 0.1, "percent_of_their_mean": 14}, "zero-point_change_eV": -0.03, "rates": {"100 °C": {"prefactor_THz": 110.0, "log10_of_the_rate_per_second": {"r²SCAN": 4.4, "HSE06": 3.8, "DD-PBE0": 4.0, "HISS": 5.0, "HSE06, relaxed": 3.7}, "range_in_decades": 1.3}, "250 °C": {"prefactor_THz": 100.0, "log10_of_the_rate_per_second": {"r²SCAN": 7.2, "HSE06": 6.8, "DD-PBE0": 6.9, "HISS": 7.6, "HSE06, relaxed": 6.6}, "range_in_decades": 1.0}, "400 °C": {"prefactor_THz": 100.0, "log10_of_the_rate_per_second": {"r²SCAN": 8.7, "HSE06": 8.4, "DD-PBE0": 8.4, "HISS": 9.0, "HSE06, relaxed": 8.3}, "range_in_decades": 0.7}}}, {"hop": "the vacancy moves", "saddles_on_the_way": 2, "at_the_highest": "a rearrangement on the way", "film's_change": {"furthest_move": "O by 1.98 Å", "move_over_0.5_Å": "13 O, 3 Zn and 1 Ga", "bonds_broken": "5 In–O, 3 Ga–O and 7 Zn–O", "bonds_made": "2 In–O, 2 Ga–O and 6 Zn–O"}, "saddle": {"its_unstable_mode_moves_most": "O", "moving_O's_metals": "Ga at 1.90 Å (4 O), Zn at 1.94 Å (4 O), Zn at 2.05 Å (4 O)", "atoms_within_3.5_Å_of_the_moving_O_xyz": "O 0.00 0.00 0.00; Ga 0.25 1.20 -1.44; Zn 0.29 -0.58 1.83; Zn 0.53 -1.50 -1.30; O -1.51 1.65 -1.59; O 0.98 -0.09 -2.58; In -2.75 0.29 -0.57; O 2.17 -1.86 -0.44; O -0.78 -2.81 -1.06; O 1.45 2.53 -1.10; O -2.64 -1.09 1.29; In 3.14 -0.18 -0.03; O -0.76 0.46 3.15; O 0.07 -2.55 2.16; O 2.11 -0.58 2.62", "imaginary_wavenumber_cm⁻¹": 104}, "end": {"metals_about_the_emptied_site": "In2Zn2"}, "end_over_the_start_eV": {"r²SCAN": 0.3, "HSE06": 0.22, "DD-PBE0": 0.2, "HISS": 0.03, "HSE06, relaxed": 0.24}, "barrier_eV": {"r²SCAN": 0.83, "HSE06": 0.74, "DD-PBE0": 0.71, "HISS": 0.53, "HSE06, relaxed": 0.75}, "barrier's_range_across_methods": {"eV": 0.3, "percent_of_their_mean": 42}, "zero-point_change_eV": 0.04, "rates": {"100 °C": {"prefactor_THz": 7.8, "log10_of_the_rate_per_second": {"r²SCAN": 1.7, "HSE06": 2.9, "DD-PBE0": 3.2, "HISS": 5.7, "HSE06, relaxed": 2.8}, "range_in_decades": 4.1}, "250 °C": {"prefactor_THz": 11.0, "log10_of_the_rate_per_second": {"r²SCAN": 5.0, "HSE06": 5.9, "DD-PBE0": 6.1, "HISS": 7.9, "HSE06, relaxed": 5.8}, "range_in_decades": 2.9}, "400 °C": {"prefactor_THz": 12.0, "log10_of_the_rate_per_second": {"r²SCAN": 6.8, "HSE06": 7.5, "DD-PBE0": 7.7, "HISS": 9.1, "HSE06, relaxed": 7.5}, "range_in_decades": 2.3}}}]}, {"charge": "0", "start": {"vacant_O_site_in_the_perfect_film": {"its_metals_(and_how_many_O_each_has)": "Ga at 1.89 Å (4 O), Zn at 1.98 Å (4 O), Zn at 2.03 Å (4 O), Ga at 2.13 Å (5 O)", "Bader_charge_e": -1.32, "electron's_potential_energy_over_the_mean_at_O_eV": -0.12}, "trapped_electrons": {"of_the_highest_filled_level": "Ga with 3 O has 19% (and gains 0.71 e), Zn with 3 O has 13% (and gains 0.33 e), Zn with 3 O has 10% (and gains 0.20 e)", "closest_of_those_metals": "Ga–Zn at 2.55 Å, against 3.18 in the perfect film"}}, "search": "13 relaxations at neighbouring places, 15 NEBs and 17 saddles", "ionising": "It can give electrons to the conduction band. In r²SCAN the lowest such way found has its top 0.43 eV over the start. That is only an upper bound, and has no rate, since the band lies well over its true edge at this k-point.", "hops": "None with a converged saddle and its electrons trapped all the way was found within about 3.5 eV, which doesn't show that there is none.", "notes": ["Its first way out only rearranged the O about it, while its electrons stayed on the same two metals. The search went on past such minima, and counted them as its own site."]}], "note_on_the_runs": "A run of rough relaxations has up to four, with the time of all and the steps of the longest.", "run_times": ["rough r²SCAN relaxations of a search, in our DFT code, 17 runs (167 atoms): 48 to 622 s each on 8 vCPUs (AMD EPYC).", "rough r²SCAN bands, with their saddles and descents, in our DFT code, 111 runs (167 atoms): 108 to 3,722 s each on 8 vCPUs (AMD EPYC, Intel Xeon).", "r²SCAN saddle search and single point, in our DFT code, 4 runs (167 atoms): 185 to 823 s each on 8 vCPUs (AMD EPYC).", "single points in HSE06, DD-PBE0, HISS, with the search for lower states, in our DFT code, 3 runs (167 atoms): 40 to 44 s each on one H200.", "HSE06 saddle search and single point, in our DFT code (167 atoms): 26 s on one H200.", "r²SCAN relaxation and single point, in our DFT code, 3 runs (167 atoms): 210 to 273 s each on 8 vCPUs (AMD EPYC, Intel Xeon).", "HSE06 relaxation and single point, in our DFT code, 2 runs (167 atoms): 22 to 30 s each on one H200.", "the whole cell's rough r²SCAN force constants, by finite differences, in our DFT code, 4 runs (167 atoms): 181 to 216 s each on one H100.", "the whole cell's rough r²SCAN force constants, by finite differences, in our DFT code (167 atoms): 163 s on one H200.", "single points in HSE06, DD-PBE0, HISS, with the search for lower states, in our DFT code, 3 runs (167 atoms): 45 to 56 s each on one H100.", "HSE06 saddle search and single point, in our DFT code, 2 runs (167 atoms): 30 to 35 s each on one H100.", "HSE06 relaxation and single point, in our DFT code (167 atoms): 25 s on one H100.", "single points in r²SCAN, HSE06, DD-PBE0, HISS, with the search for lower states, in our DFT code, 2 runs (167 atoms): 40 to 41 s each on one H100."]}